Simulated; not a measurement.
{"formula": "AgSiF6", "space_group": "P-1", "property": "orbital make-up of the electronic states", "method": {"name": "r²SCAN, with Löwdin's projections of the states", "program": "our DFT code", "known_error": "In our tests on 61 crystals, our DFT code and VASP agreed within 0.05 eV on a centre and 1 point on a share nine times in ten, but another choice of orbitals often changes a share by 10 to 60% of itself, and typically moves a centre by 0.1 eV, or by 0.3 for an early metal's d and 0.7 for a metal's p."}, "notes": ["Our DFT code projects the states on free atoms' orbitals, made orthogonal by Löwdin's method, and our own script averages over energy, so counts and shares are approximate.", "A shell's centre is the mean energy of the middle 80% of its filled states, over all its element's atoms, and its marks are the means around their 10% and 90% points. Its count includes its share of the bonds, so a formally empty shell has one too.", "What a shell has below the lowest energy that is counted, as in the 2s bands of N, O and F, is left out, so its count can be short.", "Energies are from the valence-band top, and states are counted down to −12 eV. A shell may have gaps between its marks, so its centre is a mean and needn't be a level. Weight in a distant band can pull a mark far out, and the centre too.", "The shares of the highest filled and the lowest empty state are means over any states that are degenerate with them. Those within 0.3 eV can differ, since a flatter band nearby can outweigh that state.", "The rest of the states lies in shells that aren't named, such as most elements' outer s, or in no orbital, as between the atoms. Most metals' empty p shells aren't projected on, so their neighbours' counts and shares take in part of that weight.", "The remaining notes are on the crystal's structure and ground state.", "r²SCAN can choose the wrong magnetic order, or give one to a crystal that really has none."], "caution": "The crystal's structure or ground state is in some doubt; see the notes after the results.", "values": {"filled_shells": {"Ag 4d": {"electrons_per_atom": 9.3, "centre_eV": -2.02, "lower_mark_eV": -4.6, "upper_mark_eV": -0.4}, "Si 3p": {"electrons_per_atom": 0.6, "centre_eV": -5.31, "lower_mark_eV": -6.2, "upper_mark_eV": -2.9}, "F 2p": {"electrons_per_atom": 5.6, "centre_eV": -3.17, "lower_mark_eV": -5.9, "upper_mark_eV": -1.2}}, "shares_within_0.3_eV_of_the_valence_band_top_percent": {"Ag 4d": 60, "F 2p": 38, "the rest": 3}, "shares_within_0.3_eV_of_the_conduction_band_bottom_percent": {"Ag 4d": 64, "F 2p": 33, "the rest": 3}, "shares_of_the_highest_filled_state_percent": {"Ag 4d": 49, "F 2p": 49, "the rest": 2}, "shares_of_the_lowest_empty_state_percent": {"Ag 4d": 65, "F 2p": 31, "Si 3p": 1, "the rest": 3}, "other_spins_edge_below_the_valence_band_top_eV": 0.32, "other_spins_edge_above_the_conduction_band_bottom_eV": 4.85, "top_and_bottom_have_opposite_spins": false}, "structure": {"cell": {"a": 4.832, "b": 4.94, "c": 5.177, "alpha": 114.98, "beta": 90.67, "gamma": 117.09}, "sites": [["Ag", "1a", 0, 0, 0], ["Si", "1f", 0.5, 0, 0.5], ["F", "2i", 0.1666, 0.6238, 0.3022], ["F", "2i", 0.2906, 0.1523, 0.7279], ["F", "2i", 0.4299, 0.1549, 0.2808]], "relaxed_in": "r²SCAN", "starting_structure": "a guess, made by putting other elements into another crystal's structure, and relaxing or resizing it with learned potentials"}, "ground_state": {"method": "r²SCAN", "program": "our DFT code", "energy_above_hull_meV_per_atom": 4, "magnetic_order": "ferromagnetic", "kind_of_order_is_decided_in_this_method": false}, "notes_on_the_results": {"notes": ["The remaining notes are on the crystal's structure and ground state.", "The magnetic order is undecided, since the lowest states are too close to rank with confidence.", "The gap depends on the order: in r²SCAN and on the same k-points, another state, with opposed spins and no net moment, has a gap that is 0.10 eV wider.", "Without a U, the gap in r²SCAN of a compound with moments on an open d shell can be several times too narrow."]}, "run_times": {"this_property": ["Our DFT code, r²SCAN single point with density of states (8 atoms, 392 k-points, 2,184-point k-mesh for the density of states, spin-polarised): 63 s on 16 vCPUs (AMD EPYC)."]}}